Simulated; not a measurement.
{"property": "how strain changes a point defect's energies", "host": "rock-salt MgO", "formula": "MgO", "defect": "F on a site of O paired with Ga on a site of Mg", "symbol": "F_O–Ga_Mg", "method": "Plane-wave PAW DFT, in a supercell of 160 sites with one k-point away from Γ, Gaussian smearing of 0.01 eV and no symmetry, at 0 K and without vibrations, dispersion or spin–orbit coupling. Each charge starts from its own lowest site, structure and spin, which a search of many sites, rebonded shapes and random moves had found in r²SCAN and HSE06, without strain and with an older build. HSE06 relaxed the atoms to 0.005 eV/Å without strain, and to 0.01 at each strain of the series. DD-r²SCAN and r²SCAN each moved the atoms again, without strain. Each method has its own lattice and elastic constants, and its cutoff's middle is 510 eV in HSE06, 570 eV in DD-r²SCAN and 570 eV in r²SCAN. DD-r²SCAN is a dielectric-dependent global hybrid on r²SCAN, whose 33.3% of exact exchange is the inverse of r²SCAN's optical permittivity. G₀W₀ gives only the slope of the host's gap, on r²SCAN's orbitals and lattice and among 6×6×6 k-points. Each relaxed cell was searched for lower electronic states. A strained one starts from the unstrained structure and magnetic order, so another form may come lower under strain. Dipoles come from the stress less the perfect supercell's, averaged over the defect's own symmetry. Charged formation energies have Kumagai and Oba's correction, with r²SCAN's static permittivity and its slope in the strain. Their dipoles take the band edge's own slope, in place of the program's estimated offset.", "known_error": "Against measurements, and as a share of their mean size, HSE06 missed the volumes of 12 dopants in Si, Ge, GaAs and diamond by 20% on average, the pressure shifts of 16 levels in Si, Ge, GaAs and InP by 19%, and the traceless dipoles of 6 defects in Si and diamond by 26%, with every clear sign right. Most of those levels' shifts are largely the band's own. No other host was checked, and so no oxide or nitride.", "definitions": "Strain and stress are positive in tension. The conventional cell's a lies along x and its b in the plane of x and y, and tensors are listed as xx, yy, zz, yz, xz and xy. The elastic dipole is minus the formation energy's slope in the strain, with the atoms' chemical potentials fixed. The relaxation volume is that energy's slope in the pressure, where 1 Å³ is 6.24 meV/GPa. It's the crystal's change of volume at a fixed number of sites. An atom's listed neighbours are only its nearest, and may leave out bonds that are over about a tenth longer. A charged defect's values depend on where its electrons go, and have the Fermi level tied to the valence band's top unless they name the conduction band. Where a strain splits either edge, dipoles and slopes take its mean, while the series takes the highest valence state and the lowest conduction one. Under biaxial strain the crystal is a film on the named plane with a free face, and under uniaxial stress a bar along the named direction with free sides, both by linear elasticity. Planes or directions that are alike in HSE06 are listed apart where another method tells them apart. They may be alike only by chance. Otherwise that method's state has less symmetry, or a slight distortion was averaged away in HSE06, and then which of them is singled out is arbitrary. Slopes are for the printed orientation under each equivalent plane or direction. The series takes at each sign the one that lowers the energy most, as if the defect could turn. Each charge is oriented and turned by itself, so the difference of two charges' printed slopes needn't be a level's.", "notes": ["At the charge +2: In the search this pair lay above its separated parts at every Fermi level, so it isn't bound, and would last only while they can't move."], "host_crystal": {"space_group": "Fm-3m", "a_b_c_Å": {"HSE06": [4.202, 4.202, 4.202], "DD-r²SCAN": [4.166, 4.166, 4.166], "r²SCAN": [4.204, 4.204, 4.204]}, "volume_per_atom_Å3": {"HSE06": 9.27, "DD-r²SCAN": 9.04, "r²SCAN": 9.29}, "bulk_modulus_GPa": {"HSE06": 167, "DD-r²SCAN": 181, "r²SCAN": 167}, "elastic_constants_in_HSE06_GPa": {"C11": 306, "C12": 97, "C44": 155}, "band_gap_eV": {"HSE06": 6.55, "DD-r²SCAN": 8.94, "r²SCAN": 5.69}, "gap_under_pressure_meV_per_GPa": {"HSE06": 64.5, "DD-r²SCAN": 64.7, "r²SCAN": 61.2, "G₀W₀": 73.0}, "dipole_to_add_per_unit_charge_for_the_conduction_band_in_HSE06_eV": [10.8, 10.8, 10.8, 0.0, 0.0, 0.0]}, "states": [{"charge": 2, "net_spin_μB": 0, "structure_in_HSE06": {"point_group_within_0.1_Å": "4mm", "in_words": "One Ga has 5 O at 1.91 to 1.98 Å, and lies 0.19 Å from a site of Mg, which in the perfect crystal has 6 neighbours at a mean 2.10 Å. One F has 5 Mg at 2.16 to 2.20 Å and 1 Ga at 2.35 Å, and lies on a site of O, which in the perfect crystal has 6 neighbours at a mean 2.10 Å.", "nearest_atoms_Å": ["Ga -1.18 0.00 0.00", "F 1.18 0.00 0.00", "O -3.08 0.00 0.00", "O -0.96 1.97 0.00", "O -0.96 0.00 -1.97", "O -0.96 0.00 1.97", "O -0.96 -1.97 0.00", "Mg 3.34 0.00 0.00", "Mg 1.14 2.20 0.00", "Mg 1.14 0.00 2.19", "Mg 1.14 0.00 -2.20", "Mg 1.14 -2.20 0.00"]}, "Bader_charges_and_volumes_in_HSE06": "Ga +1.96 e and 7.1 Å³; F -0.95 e and 11.9 Å³; the perfect host's Mg +1.74 e and 4.5 Å³; the perfect host's O -1.74 e and 14.1 Å³", "elastic_dipole_eV": {"HSE06": [5.6, 3.2, 3.2, 0.0, 0.0, 0.0], "DD-r²SCAN": [5.3, 2.8, 2.8, 0.0, 0.0, 0.0], "r²SCAN": [5.8, 3.3, 3.3, 0.0, 0.0, 0.0]}, "relaxation_volume_Å3": {"HSE06": 3.8, "DD-r²SCAN": 3.2, "r²SCAN": 4.0}, "relaxation_volume_with_the_Fermi_level_at_the_conduction_band_Å3": {"HSE06": 24.5, "DD-r²SCAN": 23.9, "r²SCAN": 23.6}, "slopes_of_the_formation_energy": {"meV_per_%_of_biaxial_strain": {"(0 0 1), (0 1 0)": {"HSE06": -68, "DD-r²SCAN": -64, "r²SCAN": -71}, "(1 0 0)": {"HSE06": -28, "DD-r²SCAN": -23, "r²SCAN": -31}}, "meV_per_%_of_strain_under_uniaxial_stress": {"[1 1 0], [1 -1 0], [1 0 -1], [1 0 1]": {"HSE06": -32, "DD-r²SCAN": -30, "r²SCAN": -34}, "[0 1 1], [0 1 -1]": {"HSE06": -13, "DD-r²SCAN": -11, "r²SCAN": -15}}}}, {"charge": 0, "net_spin_μB": 0, "structure_in_HSE06": {"point_group_within_0.1_Å": "4mm", "in_words": "One F has 1 Mg at 1.86 Å and 4 Mg at 2.21 to 2.22 Å, and lies 0.46 Å from a site of O, which in the perfect crystal has 6 neighbours at a mean 2.10 Å. One Ga has 1 O at 2.08 Å and 4 O at 2.28 Å, and lies on a site of Mg, which in the perfect crystal has 6 neighbours at a mean 2.10 Å.", "nearest_atoms_Å": ["F 0.00 0.00 1.28", "Ga 0.00 0.00 -1.28", "Mg 0.00 0.00 3.13", "O 0.00 0.00 -3.35", "Mg 2.15 0.00 0.79", "Mg 0.00 2.16 0.79", "Mg -2.16 0.00 0.78", "Mg 0.00 -2.16 0.79", "O 0.00 -2.28 -1.33", "O 2.27 0.00 -1.33", "O -2.28 0.00 -1.33", "O 0.00 2.28 -1.33"]}, "Bader_charges_and_volumes_in_HSE06": "F -1.00 e and 11.3 Å³; Ga +0.77 e and 13.4 Å³", "elastic_dipole_eV": {"HSE06": [12.9, 12.9, 12.9, 0.0, 0.0, 0.0], "DD-r²SCAN": [12.6, 12.6, 14.2, 0.0, 0.0, 0.0], "r²SCAN": [12.5, 12.5, 12.7, 0.0, 0.0, 0.0]}, "relaxation_volume_Å3": {"HSE06": 12.4, "DD-r²SCAN": 11.7, "r²SCAN": 12.1}, "slopes_of_the_formation_energy": {"meV_per_%_of_biaxial_strain": {"(0 0 1)": {"HSE06": -176, "DD-r²SCAN": -168, "r²SCAN": -173}, "(0 1 0), (1 0 0)": {"HSE06": -176, "DD-r²SCAN": -192, "r²SCAN": -175}}, "meV_per_%_of_strain_under_uniaxial_stress": {"[1 1 0], [1 -1 0]": {"HSE06": -84, "DD-r²SCAN": -79, "r²SCAN": -82}, "[1 0 -1], [0 1 1], [1 0 1], [0 1 -1]": {"HSE06": -84, "DD-r²SCAN": -90, "r²SCAN": -83}}}}], "levels": [{"transition": "(+2/0)", "above_the_valence_band_eV": {"HSE06": 4.7, "DD-r²SCAN": 6.09, "r²SCAN": 3.9}, "growth_of_its_distance_from_the_valence_band_meV_per_GPa": {"HSE06": 27, "DD-r²SCAN": 26, "r²SCAN": 25}, "growth_of_its_distance_from_the_conduction_band_meV_per_GPa": {"HSE06": 38, "DD-r²SCAN": 38, "r²SCAN": 36}}], "agreement_of_the_methods": "Each of the defect's volumes and slopes has 3 methods. Of the 13 that aren't close to zero, they agree on every sign, and their range is a median 8% of the largest size. They agree on the order of the charges' volumes.", "series_in_HSE06": {"hydrostatic_pressure": {"volume_change_%": [-1.5, 0.0, 1.5], "pressure_GPa": [2.59, 0.0, -2.42], "band_gap_eV": [6.718, 6.554, 6.395], "charge_+2": {"change_in_formation_energy_meV": [60, 0, -60], "the_same_at_the_conduction_band_meV": [387, 0, -379], "mean_distance_from_Ga_to_its_5_nearest_O_Å": [1.961, 1.966, 1.972], "mean_distance_from_F_to_its_5_nearest_Mg_Å": [2.179, 2.19, 2.2]}, "charge_0": {"change_in_formation_energy_meV": [195, 0, -192], "mean_distance_from_F_to_its_1_nearest_Mg_Å": [1.845, 1.856, 1.865], "mean_distance_from_Ga_to_its_5_nearest_O_Å": [2.227, 2.239, 2.252]}, "(+2/0)_above_the_valence_band_eV": [4.768, 4.701, 4.635]}, "biaxial_strain_on_(0 0 1)_unless_another_is_named": {"strain_%": [-2.0, -1.0, 0.0, 1.0, 2.0], "stress_GPa": [-7.76, -3.63, 0.0, 3.2, 6.02], "volume_change_per_unit_strain": 1.36, "band_gap_eV": [6.792, 6.671, 6.554, 6.392, 6.232], "rise_of_the_valence_top_beyond_its_mean_slope_meV": [51, 29, 0, 15, 28], "charge_+2": {"plane": ["(1 0 0)", "(1 0 0)", null, "(0 0 1)", "(0 0 1)"], "change_in_formation_energy_meV": [150, 83, 0, -40, -89], "the_same_at_the_conduction_band_meV": [625, 316, 0, -364, -734], "mean_distance_from_Ga_to_its_5_nearest_O_Å": [1.95, 1.959, 1.966, 1.97, 1.973], "mean_distance_from_F_to_its_5_nearest_Mg_Å": [2.155, 2.172, 2.19, 2.196, 2.202]}, "charge_0": {"change_in_formation_energy_meV": [329, 171, 0, -178, -359], "mean_distance_from_F_to_its_1_nearest_Mg_Å": [1.85, 1.853, 1.856, 1.856, 1.856], "mean_distance_from_Ga_to_its_5_nearest_O_Å": [2.195, 2.217, 2.239, 2.261, 2.283]}, "(+2/0)_above_the_valence_band_eV": [4.791, 4.745, 4.701, 4.631, 4.566]}, "uniaxial_stress_along_[1 1 0]_unless_another_is_named": {"strain_%": [-1.0, 0.0, 1.0], "stress_GPa": [-3.36, 0.0, 3.15], "volume_change_per_unit_strain": 0.65, "band_gap_eV": [6.59, 6.554, 6.438], "rise_of_the_valence_top_beyond_its_mean_slope_meV": [33, 0, 45], "charge_+2": {"direction": ["[0 1 1]", null, "[1 1 0]"], "change_in_formation_energy_meV": [78, 0, 58], "the_same_at_the_conduction_band_meV": [149, 0, -175], "mean_distance_from_Ga_to_its_5_nearest_O_Å": [1.963, 1.966, 1.968], "mean_distance_from_F_to_its_5_nearest_Mg_Å": [2.181, 2.19, 2.192]}, "charge_0": {"change_in_formation_energy_meV": [81, 0, -87], "mean_distance_from_F_to_its_1_nearest_Mg_Å": [1.855, 1.856, 1.856], "mean_distance_from_Ga_to_its_5_nearest_O_Å": [2.229, 2.239, 2.25]}, "(+2/0)_above_the_valence_band_eV": [4.702, 4.701, 4.629]}}, "run_times": ["HSE06 relaxation and search for lower states of the perfect supercell, in the DFT code (160 atoms): 27 s on one H100.", "HSE06 relaxation and search for lower states, in the DFT code, 2 runs (160 atoms): 27 to 29 s each on one H100.", "HSE06 relaxations and searches for lower states under strain of the perfect supercell, in the DFT code, 2 runs (160 atoms): 40 to 42 s each on one H100.", "HSE06 relaxations and searches for lower states under strain of the perfect supercell, in the DFT code, 3 runs (160 atoms): 38 to 85 s each on one H200.", "HSE06 relaxations and searches for lower states under strain, in the DFT code, 2 runs (160 atoms): 170 to 198 s each on one H100.", "DD-r²SCAN relaxation and search for lower states of the perfect supercell, in the DFT code (160 atoms): 33 s on one H200.", "DD-r²SCAN relaxation and search for lower states, in the DFT code, 2 runs (160 atoms): 36 to 39 s each on one H100.", "r²SCAN relaxation and search for lower states of the perfect supercell, in the DFT code (160 atoms): 104 s on 8 vCPUs (AMD EPYC).", "r²SCAN relaxation and search for lower states, in the DFT code, 2 runs (160 atoms): 134 to 154 s each on 8 vCPUs (AMD EPYC 9755)."]}